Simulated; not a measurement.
{"series": "Clusters of 3 atoms on bare TiN(100)", "what_changes": "the metal", "about": "These values are gathered from the members' own records, and the series may have further members that aren't given here. A pair of members is compared in the methods that have both. The methods disagree on it if two put it in opposite orders, each by more than any stated margin, and it's otherwise too close to tell if one is within that margin. Signs are counted likewise. A percentage is null where the mean size is within the margin. Agreement between methods doesn't show that they're right.", "quantities": [{"quantity": "heaped less flat, for the whole cluster (positive if flat is lower), in eV", "methods_and_checks": ["Slab DFT in our DFT code, on the lowest flat and heaped clusters that a search with learned potentials and DFT found. Each semilocal method relaxed those, and any hybrid's or VASP's values are single points. A positive binding is a gain. One that breaks or much stretches a bond of the slab counts as reacted, and is used only where no other was found, or where most clusters react. A cluster is heaped if an atom sits on top of others, or stands over 1.2 Å above one and clearly further from the slab, so an upright one counts. Any other is called flat, and can be tilted, puckered or even three-dimensional. Either may be a saddle. This method missed our own marks against measurements. In r²SCAN+rVV10, dimers' binding on metals had a median error of 47% (0.09 eV; always guessing the measured median gives 34%), too strong in 6 of 14, with the right sign in 10 of 11 changes over 0.1 eV. Lone atoms' binding, nearly all on metals, had a median error of 26% (0.53 eV; always guessing the measured median gives 15%), too strong in 21 of 26, with the right sign in 48 of 62 changes over 0.1 eV. Whether the flat cluster of six is the lower gave the observed wetting in 50 of 59 pairs, and wrongly said 'wets' in 9 and 'does not wet' in 0, while guessing that metals alone are wetted gets 50. No nitride, silica or passivated face was among these. The search can miss a form's lowest cluster, and the slab, its mesh or a sheet's cell can be too small. A search of twice the effort from another seed, on 25 random pairs whose surface mostly stays intact, ended over 0.1 eV lower for 8 of 129 structures and as much higher for 1 (by at most 1.2 eV, or 11% of that one's binding against free atoms). It found 6 forms that the first hadn't, and missed 3. With a denser mesh (and a metal one layer thicker) or a wider sheet, the binding per atom of 12 clusters of four against free atoms moved by at most 0.09 eV (2%). Heaped less flat moved by at most 0.11 eV (10% of its mean size), but for one case whose new search missed the lowest heap, by 2.0 eV."], "members": [{"member": "Ag", "note": "Its own record lists doubts.", "r²SCAN+rVV10": 0.6, "RPBE": 0.63, "PBEsol": 0.41}, {"member": "Al", "r²SCAN+rVV10": 1.17, "RPBE": 0.72, "PBEsol": 1.05}, {"member": "Au", "note": "Its own record lists doubts.", "r²SCAN+rVV10": 0.8, "RPBE": 0.73, "PBEsol": 0.48}, {"member": "Co", "r²SCAN+rVV10": 0.25, "RPBE": -0.02}, {"member": "Cu", "r²SCAN+rVV10": 0.15, "RPBE": -0.1, "PBEsol": 0.07}, {"member": "In", "note": "Its own record lists doubts.", "r²SCAN+rVV10": 0.91, "RPBE": 0.53, "PBEsol": 0.78}, {"member": "Ir", "r²SCAN+rVV10": -0.21, "RPBE": -0.6, "PBEsol": -0.08}, {"member": "Mn", "r²SCAN+rVV10": 0.36, "RPBE": -0.17, "PBEsol": 0.15}, {"member": "Ni", "r²SCAN+rVV10": 0.32, "RPBE": -0.02}, {"member": "Pd", "note": "Its own record lists doubts.", "r²SCAN+rVV10": 0.3, "RPBE": -0.04, "PBEsol": 0.23}, {"member": "Pt", "note": "Its own record lists doubts.", "r²SCAN+rVV10": 0.1, "RPBE": -0.02, "PBEsol": -0.48}, {"member": "Rh", "r²SCAN+rVV10": 0.75, "RPBE": 0.4, "PBEsol": 0.85}, {"member": "Ru", "r²SCAN+rVV10": 0.8, "RPBE": 0.49, "PBEsol": 1.07}, {"member": "Sb", "r²SCAN+rVV10": 1.18, "PBEsol": 1.11}], "agreement": {"margin": 0.05, "RPBE against r²SCAN+rVV10": {"on_each_member's_sign": {"agree": 7, "disagree": 2, "too_close_to_tell": 4}, "on_each_pair's_order": {"agree": 57, "disagree": 8, "too_close_to_tell": 13}, "mean_difference": -0.29, "mean_absolute_difference_as_percent_of_the_mean_size": 57.0, "mean_absolute_difference_in_changes_between_members_as_percent_of_their_mean_size": 39.0}, "PBEsol against r²SCAN+rVV10": {"on_each_member's_sign": {"agree": 11, "disagree": 1}, "on_each_pair's_order": {"agree": 55, "disagree": 4, "too_close_to_tell": 7}, "mean_difference": -0.106, "mean_absolute_difference_as_percent_of_the_mean_size": 31.0, "mean_absolute_difference_in_changes_between_members_as_percent_of_their_mean_size": 47.9}}}, {"quantity": "binding per atom, against lone adatoms, in eV", "methods_and_checks": ["Slab DFT in our DFT code, on the lowest flat and heaped clusters that a search with learned potentials and DFT found. Each semilocal method relaxed those, and any hybrid's or VASP's values are single points. A positive binding is a gain. One that breaks or much stretches a bond of the slab counts as reacted, and is used only where no other was found, or where most clusters react. A cluster is heaped if an atom sits on top of others, or stands over 1.2 Å above one and clearly further from the slab, so an upright one counts. Any other is called flat, and can be tilted, puckered or even three-dimensional. Either may be a saddle. This method missed our own marks against measurements. In r²SCAN+rVV10, dimers' binding on metals had a median error of 47% (0.09 eV; always guessing the measured median gives 34%), too strong in 6 of 14, with the right sign in 10 of 11 changes over 0.1 eV. Lone atoms' binding, nearly all on metals, had a median error of 26% (0.53 eV; always guessing the measured median gives 15%), too strong in 21 of 26, with the right sign in 48 of 62 changes over 0.1 eV. Whether the flat cluster of six is the lower gave the observed wetting in 50 of 59 pairs, and wrongly said 'wets' in 9 and 'does not wet' in 0, while guessing that metals alone are wetted gets 50. No nitride, silica or passivated face was among these. The search can miss a form's lowest cluster, and the slab, its mesh or a sheet's cell can be too small. A search of twice the effort from another seed, on 25 random pairs whose surface mostly stays intact, ended over 0.1 eV lower for 8 of 129 structures and as much higher for 1 (by at most 1.2 eV, or 11% of that one's binding against free atoms). It found 6 forms that the first hadn't, and missed 3. With a denser mesh (and a metal one layer thicker) or a wider sheet, the binding per atom of 12 clusters of four against free atoms moved by at most 0.09 eV (2%). Heaped less flat moved by at most 0.11 eV (10% of its mean size), but for one case whose new search missed the lowest heap, by 2.0 eV."], "members": [{"member": "Ag", "note": "Its own record lists doubts.", "r²SCAN+rVV10": 0.42, "RPBE": 0.31, "PBEsol": 0.44}, {"member": "Al", "r²SCAN+rVV10": 0.45, "RPBE": 0.45, "PBEsol": 0.49}, {"member": "Au", "note": "Its own record lists doubts.", "r²SCAN+rVV10": 0.12, "RPBE": -0.02, "PBEsol": 0.19}, {"member": "Co", "r²SCAN+rVV10": 0.77, "RPBE": 0.78}, {"member": "Cu", "r²SCAN+rVV10": 0.71, "RPBE": 0.51, "PBEsol": 0.72}, {"member": "Fe", "r²SCAN+rVV10": 0.48, "RPBE": 0.71}, {"member": "In", "note": "Its own record lists doubts.", "r²SCAN+rVV10": 0.48, "RPBE": 0.43, "PBEsol": 0.49}, {"member": "Ir", "r²SCAN+rVV10": 0.81, "RPBE": 0.85, "PBEsol": 0.89}, {"member": "Mg", "r²SCAN+rVV10": 0.46, "RPBE": 0.39, "PBEsol": 0.45}, {"member": "Mn", "r²SCAN+rVV10": 0.6, "RPBE": 0.68, "PBEsol": 0.77}, {"member": "Mo", "r²SCAN+rVV10": 1.46, "RPBE": 1.54, "PBEsol": 1.73}, {"member": "Nb", "note": "Its own record lists doubts.", "r²SCAN+rVV10": 1.47, "RPBE": 1.51, "PBEsol": 1.67}, {"member": "Ni", "r²SCAN+rVV10": 0.71, "RPBE": 0.64}, {"member": "Pd", "note": "Its own record lists doubts.", "r²SCAN+rVV10": 0.48, "RPBE": 0.37, "PBEsol": 0.51}, {"member": "Pt", "note": "Its own record lists doubts.", "r²SCAN+rVV10": 0.62, "RPBE": 0.51, "PBEsol": 0.83}, {"member": "Rh", "r²SCAN+rVV10": 0.49, "RPBE": 0.39, "PBEsol": 0.54}, {"member": "Ru", "r²SCAN+rVV10": 0.75, "RPBE": 0.7, "PBEsol": 0.85}, {"member": "Sb", "r²SCAN+rVV10": 0.14, "RPBE": 0.36, "PBEsol": 0.14}, {"member": "Sn", "note": "Its own record lists doubts.", "r²SCAN+rVV10": 0.19, "RPBE": 0.34, "PBEsol": 0.26}, {"member": "Ta", "note": "Its own record lists doubts.", "r²SCAN+rVV10": 1.59, "RPBE": 1.58, "PBEsol": 1.73}, {"member": "Ti", "r²SCAN+rVV10": 0.88, "RPBE": 0.93, "PBEsol": 1.04}, {"member": "W", "r²SCAN+rVV10": 1.79, "RPBE": 1.75, "PBEsol": 1.92}, {"member": "Zn", "note": "Its own record lists doubts.", "r²SCAN+rVV10": 0.36, "PBEsol": 0.35}], "agreement": {"margin": 0.04, "RPBE against r²SCAN+rVV10": {"on_each_member's_sign": {"agree": 21, "disagree": 0, "too_close_to_tell": 1}, "on_each_pair's_order": {"agree": 189, "disagree": 5, "too_close_to_tell": 37}, "mean_difference": -0.00727, "mean_absolute_difference_as_percent_of_the_mean_size": 12.4, "mean_absolute_difference_in_changes_between_members_as_percent_of_their_mean_size": 25.5}, "PBEsol against r²SCAN+rVV10": {"on_each_member's_sign": {"agree": 20, "disagree": 0}, "on_each_pair's_order": {"agree": 169, "disagree": 2, "too_close_to_tell": 19}, "mean_difference": 0.087, "mean_absolute_difference_as_percent_of_the_mean_size": 12.5, "mean_absolute_difference_in_changes_between_members_as_percent_of_their_mean_size": 17.6}}}, {"quantity": "energy per atom over the bulk metal, in eV", "methods_and_checks": ["Slab DFT in our DFT code, on the lowest flat and heaped clusters that a search with learned potentials and DFT found. Each semilocal method relaxed those, and any hybrid's or VASP's values are single points. A positive binding is a gain. One that breaks or much stretches a bond of the slab counts as reacted, and is used only where no other was found, or where most clusters react. A cluster is heaped if an atom sits on top of others, or stands over 1.2 Å above one and clearly further from the slab, so an upright one counts. Any other is called flat, and can be tilted, puckered or even three-dimensional. Either may be a saddle. This method missed our own marks against measurements. In r²SCAN+rVV10, dimers' binding on metals had a median error of 47% (0.09 eV; always guessing the measured median gives 34%), too strong in 6 of 14, with the right sign in 10 of 11 changes over 0.1 eV. Lone atoms' binding, nearly all on metals, had a median error of 26% (0.53 eV; always guessing the measured median gives 15%), too strong in 21 of 26, with the right sign in 48 of 62 changes over 0.1 eV. Whether the flat cluster of six is the lower gave the observed wetting in 50 of 59 pairs, and wrongly said 'wets' in 9 and 'does not wet' in 0, while guessing that metals alone are wetted gets 50. No nitride, silica or passivated face was among these. The search can miss a form's lowest cluster, and the slab, its mesh or a sheet's cell can be too small. A search of twice the effort from another seed, on 25 random pairs whose surface mostly stays intact, ended over 0.1 eV lower for 8 of 129 structures and as much higher for 1 (by at most 1.2 eV, or 11% of that one's binding against free atoms). It found 6 forms that the first hadn't, and missed 3. With a denser mesh (and a metal one layer thicker) or a wider sheet, the binding per atom of 12 clusters of four against free atoms moved by at most 0.09 eV (2%). Heaped less flat moved by at most 0.11 eV (10% of its mean size), but for one case whose new search missed the lowest heap, by 2.0 eV."], "members": [{"member": "Ag", "note": "Its own record lists doubts.", "r²SCAN+rVV10": 1.18, "RPBE": 0.75, "PBEsol": 1.19}, {"member": "Al", "r²SCAN+rVV10": 0.44, "RPBE": 0.61, "PBEsol": 0.51}, {"member": "Au", "note": "Its own record lists doubts.", "r²SCAN+rVV10": 0.87, "RPBE": 0.41, "PBEsol": 0.96}, {"member": "Co", "r²SCAN+rVV10": 1.8, "RPBE": 1.72}, {"member": "Cu", "r²SCAN+rVV10": 1.47, "RPBE": 1.23, "PBEsol": 1.44}, {"member": "Fe", "r²SCAN+rVV10": 1.81, "RPBE": 1.7}, {"member": "Ir", "r²SCAN+rVV10": 2.1, "RPBE": 1.78, "PBEsol": 2.19}, {"member": "Mg", "r²SCAN+rVV10": 0.53, "RPBE": 0.71, "PBEsol": 0.55}, {"member": "Mo", "r²SCAN+rVV10": 2.54, "RPBE": 2.42, "PBEsol": 2.5}, {"member": "Nb", "note": "Its own record lists doubts.", "r²SCAN+rVV10": 2.05, "RPBE": 2.04, "PBEsol": 2.06}, {"member": "Ni", "r²SCAN+rVV10": 1.48, "RPBE": 1.3}, {"member": "Pd", "note": "Its own record lists doubts.", "r²SCAN+rVV10": 1.12, "RPBE": 0.87, "PBEsol": 1.12}, {"member": "Pt", "note": "Its own record lists doubts.", "r²SCAN+rVV10": 1.19, "RPBE": 0.89, "PBEsol": 1.26}, {"member": "Rh", "r²SCAN+rVV10": 1.54, "RPBE": 1.38, "PBEsol": 1.61}, {"member": "Ru", "r²SCAN+rVV10": 2.27, "RPBE": 2.13, "PBEsol": 2.36}, {"member": "Ta", "note": "Its own record lists doubts.", "r²SCAN+rVV10": 2.53, "RPBE": 2.47, "PBEsol": 2.48}, {"member": "Ti", "r²SCAN+rVV10": 1.29, "RPBE": 1.42, "PBEsol": 1.34}, {"member": "W", "r²SCAN+rVV10": 3.29, "RPBE": 3.12, "PBEsol": 3.18}, {"member": "Zn", "note": "Its own record lists doubts.", "r²SCAN+rVV10": 0.91, "RPBE": 0.62, "PBEsol": 0.92}], "agreement": {"margin": 0.04, "RPBE against r²SCAN+rVV10": {"on_each_member's_sign": {"agree": 19, "disagree": 0}, "on_each_pair's_order": {"agree": 155, "disagree": 7, "too_close_to_tell": 9}, "mean_difference": -0.149, "mean_absolute_difference_as_percent_of_the_mean_size": 12.5, "mean_absolute_difference_in_changes_between_members_as_percent_of_their_mean_size": 24.5}, "PBEsol against r²SCAN+rVV10": {"on_each_member's_sign": {"agree": 16, "disagree": 0}, "on_each_pair's_order": {"agree": 116, "disagree": 0, "too_close_to_tell": 4}, "mean_difference": 0.0219, "mean_absolute_difference_as_percent_of_the_mean_size": 3.2, "mean_absolute_difference_in_changes_between_members_as_percent_of_their_mean_size": 7.2}}}]}